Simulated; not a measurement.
{"material": "P6/mmm NbB₂(10-11) on Ia-3 Y₂O₃(110)", "family": "metals on semiconductors and insulators", "design": {"substrate": "Y2O3", "film": "NbB2", "fit": 1}, "method": "One abrupt interface between two stoichiometric slabs in vacuum, at 0 K, with the film strained to the substrate. Indices are on the axes of each space group's standard setting. Each crystal was relaxed beforehand in r²SCAN+rVV10 in VASP. The learned potential PET-MAD ranked its faces and endings, and with D3 chose the arrangement, and but for magnetic metals and some other magnets set the film's thinning and inner displacements and each slab's far face, which DFT holds as they are. r²SCAN+rVV10 in our DFT code (PAW, 480 eV, dipole correction) relaxed up to 6 Å on each side of the interface, and the same atoms of each slab alone, for up to three pairs of endings. The values are those of the pair with the highest work of separation less the cost of its two cuts, which is the potential's less what the bare slabs gain in DFT. Band edges are those of the unstrained bulk crystals in HSE06, plus any spin–orbit shift from r²SCAN in VASP, lined up by the atoms' potentials in each slab's middle, and followed to the interface along any field there.", "check_against_measurements": {"summary": "The barriers were compared with published measurements on 249 pairs, whatever face was measured and with a pair's two barriers related by its measured gap, and were 0.45 eV off for electrons and 0.53 for holes (root mean square), with the largest misses on wide gaps. Their differences between two substrates under one metal beat predicting none, though for electrons only narrowly without the gaps of over 5 eV, but those between two metals on one substrate didn't: they were 0.44 eV off against 0.38, though 70% of those measured at 0.2 eV or more had the right sign. The works were compared with those of 62 pairs, mostly from liquid drops on ceramics or glass and then raised by 28% (the median by which the solid metals' calculated surface energies exceed their liquids' measured surface tensions), and were 0.76 J/m² too high on average, most of all on nitrides, SiC and diamond, and their differences were worse than predicting none (1.04 against 0.54 J/m²). The dipole is unchecked. Where two metals' barriers were calculated to differ by 0.65 eV or more, the measured difference was typically a third of that, so a ranking of metals is the calculation's, and may not hold in real contacts. The 25 electron barriers that were calculated at 0.6 eV or less, with 1.5 eV or more for holes, were 0.5 eV too low on average. About a fifth of the library was added after this comparison: most of its magnets, ordered alloys and semimetals, every crystal of over 24 atoms, and those with Pr, Nd or a noble gas. Eleven electron barriers with those metals, seven of them Cr's, were then 0.77 eV off, or 0.43 without Cr on BN, which was 2.2 eV too low. Three more were stopped unfinished.", "properties": {"electron barrier": {"bar": "missed, with an error in a change of substrate of 0.63 eV, against a bar of 0.40 and 1.31 for predicting no change", "least_change_taken_as_resolved": "0.65 eV"}, "hole barrier": {"bar": "missed, with an error in a change of substrate of 0.80 eV, against a bar of 0.40 and 1.71 for predicting no change", "least_change_taken_as_resolved": "0.8 eV"}}, "failed": {"a barrier's change between two metals on one substrate": "an error of 0.44 eV, against a bar of 0.40 and 0.38 for predicting no change", "work of separation": "an error in a change of 1.04 J/m², against a bar of 0.45 and 0.54 for predicting no change"}}, "known_limit": "Against measurements of liquid metals on crystals with a gap, this method's works of separation did worse than predicting no change. They are those of ideal, clean faces, and can be many times the measured ones, above all on diamond, SiC and nitrides.", "warnings": ["Only those faces of Y₂O₃ that have small cells were tried, so it may have one of lower energy.", "Nothing tests how far the two crystals would react in time, or whether this interface could be grown. Other faces, endings or oxygen contents can give very different values."], "substrate": {"formula": "Y2O3", "space_group": "Ia-3", "lattice_lengths_A": [10.585, 10.585, 10.585], "face": "(110)", "cells_in_the_ending": 1, "outer_planes_before_relaxing": "YO₃, Y₃O₂ at 0.4 Å, O at 0.6 Å, Y₃O₃ at 2.1 Å", "on_the_relaxed_bare_face": "each element's outermost atom lies at a depth of 0.0 Å for O and 0.2 Å for Y", "hse06_gap_eV": 5.68, "r2scan_rvv10_gap_without_spin_orbit_coupling_eV": 4.61, "spin_orbit_coupling_included": true, "bare_ionisation_energy_eV": 6.1, "bare_electron_affinity_eV": 0.42}, "film": {"formula": "NbB2", "space_group": "P6/mmm", "lattice_lengths_A": [3.098, 3.098, 3.32], "face": "(10-11)", "cells_in_the_ending": 1, "outer_planes_before_relaxing": "B, Nb at 0.3 Å, B at 0.7 Å, B at 2.1 Å", "on_the_relaxed_bare_face": "each element's outermost atom lies at a depth of 0.0 Å for B and 0.4 Å for Nb", "note": "The lattice lengths are the unstrained crystal's, and the bare levels the strained film's.", "bare_work_function_eV": 4.41}, "fit": "6 cells of NbB₂(10-11) on 1 of Y₂O₃(110), with [11-2-3] along [1-1-1], in 79.2 Å² and 208 atoms; the film is strained by +1.2% and −1.4% in the plane and +0.4% along its normal", "values": {"electron_barrier_eV": 1.93, "hole_barrier_eV": 3.75, "work_of_separation_J_per_m2": 1.27, "shortest_distance_across_A": 1.46, "interface_dipole_eV": 2.06}, "standard_errors": {"work_of_separation_J_per_m2": 0.03, "electron_barrier_eV": 0.11, "hole_barrier_eV": 0.11, "interface_dipole_eV": 0.02, "shortest_distance_across_A": 0.01}, "definitions": {"electron_barrier_eV": "The substrate's conduction edge less the Fermi level.", "hole_barrier_eV": "The Fermi level less the substrate's valence edge.", "work_of_separation_J_per_m2": "The energy to part the interface into two relaxed slabs, with the film still strained.", "shortest_distance_across_A": "The shortest distance between an atom of the substrate and one of the film.", "interface_dipole_eV": "How far joining raises the film's levels against the substrate's, from where a common vacuum level puts them.", "standard_errors": "Rough allowances for tied endings, a field in a slab, charge in r²SCAN's bands or a semimetal's gap on the k-mesh. They aren't statistical, and leave out the method's own error."}, "search": ["the learned potential PET-MAD, with D3's dispersion, relaxed 64 placings of 2 pairs of endings, and has a work of separation of 1.49 J/m² for this one", "Y₂O₃ ends, before relaxing and in one cell of its face, in YO₃, Y₃O₂ at 0.4 Å, O at 0.6 Å, Y₃O₃ at 2.1 Å", "NbB₂ ends, before relaxing and in one cell of its face, in B, Nb at 0.3 Å, B at 0.7 Å, B at 2.1 Å"], "other_endings": ["in the same DFT with Y₂O₃ ending in Y₃O₃, YO₃ at 0.4 Å, YO₃ at 1.9 Å, Y₃O₂ at 2.2 Å, which ranks 0.05 J/m² behind: electron barrier 2.16 eV, hole barrier 3.52 eV, dipole +2.02 eV and work of separation 1.22 J/m², with a bare ionisation energy of 5.92 eV for Y₂O₃ and B–O nearest across (its joined cell's furthest atom, of O, moved 0.93 Å)", "another pair of endings ties with the first, in this ranking or in the potential's alone, so its values could have come first"], "bonding": "shortest distance across 1.46 Å (B–O, the film's atom first); contacts within 1.17 times their covalent radii and 0.7 Å of both atoms' shortest: B–O 1.3 per nm² at 1.46 Å, Nb–O 3.8 per nm² at 2.20–2.66 Å, B–Y 6.3 per nm² at 2.65–3.19 Å, Nb–Y 2.5 per nm² at 2.95–3.08 Å", "structure": {"cell_A": [[9.167, 0.0, 0.0], [-3.056, 8.643, 0.0], [0.0, 0.0, 44.8]], "symbols": "Y O O O Y Y O O O Y O Y O O Y Y O O Y O Y O O O Y Y O O O Y O Y O O Y Y O O Y O Y O O O Y Y O O O Y O Y O O Y Y O O Y O Y O O O Y Y O O O Y O Y O O Y Y O O Y O Y O O O Y Y O O O Y O Y O O Y Y O O Y O B Nb B B Nb B B Nb B B Nb B B Nb B B Nb B B Nb B B Nb B B Nb B B Nb B B Nb B B Nb B B Nb B B Nb B B Nb B B Nb B B Nb B B Nb B B Nb B B Nb B B Nb B B Nb B B Nb B B Nb B B Nb B B Nb B B Nb B B Nb B B Nb B B Nb B B Nb B B Nb B B Nb B B Nb B B Nb B B Nb B", "substrate_atoms": 100, "positions_from_the_learned_potential_A": [[1.74, 5.12, 7.34], [5.42, 8.01, 7.3], [5.15, 0.82, 7.29], [3.93, 5.14, 7.38], [4.38, 2.93, 7.54], [-1.75, 7.26, 7.55], [6.49, 3.27, 7.69], [2.05, 3.07, 7.63], [-0.43, 5.52, 7.5], [7.31, 1.18, 7.71], [-0.76, 8.55, 8.92], [4.39, 6.61, 8.92], [2.04, 6.4, 9.05], [-0.49, 2.27, 9.2], [-1.5, 4.28, 9.17], [1.5, 8.62, 9.23], [6.6, 6.33, 9.32], [4.02, 2.17, 9.56], [1.69, 2.01, 9.52], [6.79, 0.09, 9.57], [-1.33, 7.4, 10.93], [6.59, 3.25, 10.98], [4.07, 5.61, 10.96], [-0.47, 5.26, 11.07], [1.73, 5.68, 11.16], [7.82, 1.37, 11.14], [2.05, 3.47, 11.23], [0.84, 7.84, 11.31], [0.85, 0.79, 11.32], [4.4, 3.39, 11.38], [3.92, 8.64, 12.69], [7.44, 4.46, 12.77], [-2.33, 6.71, 12.78], [3.78, 1.84, 12.93], [4.58, 6.48, 13.01], [1.53, 2.16, 13.01], [-0.73, 2.48, 13.09], [2.33, 6.25, 13.25], [1.73, 8.5, 13.26], [5.25, 4.33, 13.33], [7.84, 0.94, 14.64], [2.19, 3.52, 14.72], [-0.86, 5.12, 14.73], [0.99, 0.85, 14.8], [-1.73, 7.28, 14.88], [4.38, 2.96, 14.88], [0.47, 7.7, 14.97], [5.12, 7.38, 15.04], [5.64, 1.08, 15.05], [1.33, 5.54, 15.13], [5.38, 4.23, 16.44], [1.33, 2.3, 16.51], [8.17, 2.12, 16.52], [2.58, 6.62, 16.67], [4.58, 0.0, 16.76], [-1.53, 4.32, 16.76], [3.53, 2.02, 16.84], [-2.06, 6.52, 16.99], [4.78, 6.34, 17.0], [0.73, 4.41, 17.08], [4.78, 3.1, 18.38], [0.47, 7.56, 18.46], [0.99, 1.27, 18.47], [5.64, 0.94, 18.54], [7.84, 1.36, 18.63], [1.73, 5.68, 18.63], [5.12, 7.79, 18.71], [6.97, 3.52, 18.78], [3.92, 5.13, 18.79], [-1.73, 7.7, 18.87], [0.86, 4.31, 20.16], [4.38, 0.14, 20.25], [3.81, 2.4, 20.32], [6.82, 6.16, 20.44], [1.54, 2.16, 20.47], [4.59, 6.49, 20.48], [2.36, 6.83, 20.57], [8.44, 1.91, 20.8], [-1.31, 4.18, 20.69], [-0.87, 8.63, 20.78], [1.78, 5.3, 22.11], [5.24, 7.83, 22.34], [5.26, 0.84, 22.29], [4.11, 5.17, 22.29], [4.37, 2.99, 22.45], [-1.73, 7.25, 22.38], [6.64, 3.38, 22.48], [2.01, 3.09, 22.51], [-0.42, 5.42, 22.47], [7.42, 1.23, 22.7], [2.36, 0.04, 23.59], [4.41, 6.59, 24.04], [2.2, 6.57, 23.83], [-0.62, 2.27, 24.42], [-1.37, 4.33, 24.07], [1.39, 8.58, 24.12], [6.64, 6.11, 24.4], [3.85, 2.29, 24.56], [1.6, 1.9, 24.3], [6.82, 0.15, 24.68], [4.4, 6.06, 37.51], [2.19, 6.9, 37.12], [4.49, 7.71, 37.1], [5.54, 8.08, 35.48], [4.3, 6.02, 35.12], [6.6, 6.84, 34.79], [3.09, 7.21, 33.39], [5.39, 8.03, 33.04], [4.11, 5.95, 32.69], [5.19, 6.33, 31.29], [2.89, 7.14, 30.96], [5.19, 7.96, 30.6], [2.69, 5.44, 29.2], [4.98, 6.26, 28.88], [2.73, 7.08, 28.56], [3.75, 7.46, 27.04], [2.51, 5.42, 26.88], [4.8, 6.23, 26.58], [-0.18, 6.06, 37.51], [-2.39, 6.9, 37.12], [-0.09, 7.71, 37.1], [0.96, 8.08, 35.48], [-0.28, 6.02, 35.12], [2.01, 6.84, 34.79], [-1.5, 7.21, 33.39], [0.8, 8.03, 33.04], [-0.47, 5.95, 32.69], [0.6, 6.33, 31.29], [-1.7, 7.14, 30.95], [0.6, 7.96, 30.61], [-1.9, 5.44, 29.18], [0.38, 6.24, 28.89], [-1.87, 7.09, 28.52], [-0.81, 7.46, 26.97], [7.05, 5.46, 26.8], [0.29, 6.26, 26.49], [6.44, 0.29, 37.51], [4.23, 1.13, 37.12], [6.53, 1.95, 37.1], [7.58, 2.32, 35.48], [6.34, 0.26, 35.12], [8.63, 1.07, 34.79], [5.13, 1.45, 33.39], [7.42, 2.26, 33.04], [6.15, 0.19, 32.69], [7.22, 0.57, 31.29], [4.93, 1.39, 30.95], [7.23, 2.2, 30.58], [1.68, 8.35, 29.25], [7.04, 0.52, 28.85], [4.78, 1.35, 28.5], [5.86, 1.68, 26.91], [1.48, 8.25, 27.04], [6.74, 0.34, 26.12], [1.85, 0.29, 37.51], [-0.36, 1.13, 37.12], [1.95, 1.95, 37.1], [3.0, 2.32, 35.48], [1.76, 0.26, 35.12], [4.05, 1.07, 34.79], [0.54, 1.45, 33.39], [2.84, 2.26, 33.04], [1.56, 0.19, 32.69], [2.64, 0.57, 31.29], [0.35, 1.39, 30.94], [2.65, 2.2, 30.59], [-2.92, 8.34, 29.21], [2.43, 0.52, 28.89], [0.16, 1.33, 28.48], [1.26, 1.7, 27.0], [6.11, 8.26, 26.89], [2.32, 0.44, 26.53], [5.42, 3.18, 37.51], [3.21, 4.01, 37.12], [5.51, 4.83, 37.1], [6.56, 5.2, 35.48], [5.32, 3.14, 35.12], [7.62, 3.95, 34.79], [4.11, 4.33, 33.39], [6.41, 5.15, 33.04], [5.13, 3.07, 32.69], [6.2, 3.45, 31.29], [3.91, 4.26, 30.94], [6.21, 5.07, 30.59], [3.72, 2.58, 29.18], [6.03, 3.39, 28.83], [3.75, 4.18, 28.47], [4.79, 4.56, 26.9], [3.61, 2.48, 26.67], [5.93, 3.35, 26.44], [0.84, 3.18, 37.51], [-1.37, 4.01, 37.12], [0.93, 4.83, 37.1], [1.98, 5.2, 35.48], [0.74, 3.14, 35.12], [3.03, 3.95, 34.79], [-0.48, 4.33, 33.39], [1.82, 5.15, 33.04], [0.54, 3.07, 32.69], [1.62, 3.45, 31.29], [-0.68, 4.26, 30.93], [1.62, 5.07, 30.6], [-0.88, 2.58, 29.17], [1.43, 3.38, 28.84], [-0.85, 4.2, 28.44], [0.2, 4.59, 26.84], [8.17, 2.5, 26.73], [1.35, 3.36, 26.5]], "relaxed_positions_A": [[1.74, 5.12, 7.34], [5.42, 8.01, 7.3], [5.15, 0.82, 7.29], [3.93, 5.14, 7.38], [4.38, 2.93, 7.54], [-1.75, 7.26, 7.55], [6.49, 3.27, 7.69], [2.05, 3.07, 7.63], [-0.43, 5.52, 7.5], [7.31, 1.18, 7.71], [-0.76, 8.55, 8.92], [4.39, 6.61, 8.92], [2.04, 6.4, 9.05], [-0.49, 2.27, 9.2], [-1.5, 4.28, 9.17], [1.5, 8.62, 9.23], [6.6, 6.33, 9.32], [4.02, 2.17, 9.56], [1.69, 2.01, 9.52], [6.79, 0.09, 9.57], [-1.33, 7.4, 10.93], [6.59, 3.25, 10.98], [4.07, 5.61, 10.96], [-0.47, 5.26, 11.07], [1.73, 5.68, 11.16], [7.82, 1.37, 11.14], [2.05, 3.47, 11.23], [0.84, 7.84, 11.31], [0.85, 0.79, 11.32], [4.4, 3.39, 11.38], [3.92, 8.64, 12.69], [7.44, 4.46, 12.77], [-2.33, 6.71, 12.78], [3.78, 1.84, 12.93], [4.58, 6.48, 13.01], [1.53, 2.16, 13.01], [-0.73, 2.48, 13.09], [2.33, 6.25, 13.25], [1.73, 8.5, 13.26], [5.25, 4.33, 13.33], [7.84, 0.94, 14.64], [2.19, 3.52, 14.72], [-0.86, 5.12, 14.73], [0.99, 0.85, 14.8], [-1.73, 7.28, 14.88], [4.38, 2.96, 14.88], [0.47, 7.7, 14.97], [5.12, 7.38, 15.04], [5.64, 1.08, 15.05], [1.33, 5.54, 15.13], [5.38, 4.23, 16.44], [1.33, 2.3, 16.51], [8.17, 2.12, 16.52], [2.58, 6.62, 16.67], [4.58, 0.0, 16.76], [-1.53, 4.32, 16.76], [3.53, 2.02, 16.84], [-2.06, 6.52, 16.99], [4.78, 6.34, 17.0], [0.73, 4.41, 17.08], [4.78, 3.1, 18.38], [0.47, 7.56, 18.46], [0.99, 1.27, 18.47], [5.64, 0.94, 18.54], [7.84, 1.36, 18.63], [1.73, 5.68, 18.63], [5.12, 7.79, 18.71], [6.97, 3.52, 18.78], [3.92, 5.13, 18.79], [-1.73, 7.7, 18.87], [0.86, 4.31, 20.14], [4.37, 0.15, 20.26], [3.8, 2.4, 20.3], [6.83, 6.15, 20.42], [1.54, 2.15, 20.48], [4.59, 6.49, 20.49], [2.35, 6.83, 20.55], [8.44, 1.91, 20.78], [-1.31, 4.17, 20.7], [-0.87, 8.62, 20.76], [1.78, 5.3, 22.11], [5.23, 7.83, 22.31], [5.26, 0.85, 22.26], [4.1, 5.16, 22.27], [4.37, 2.99, 22.46], [-1.74, 7.25, 22.4], [6.63, 3.39, 22.47], [2.02, 3.08, 22.5], [-0.42, 5.41, 22.47], [7.43, 1.24, 22.71], [2.36, 0.05, 23.58], [4.41, 6.61, 24.0], [2.19, 6.59, 23.8], [-0.6, 2.29, 24.37], [-1.38, 4.34, 24.08], [1.41, 8.61, 24.12], [6.6, 6.1, 24.32], [3.85, 2.29, 24.55], [1.62, 1.92, 24.31], [6.82, 0.16, 24.66], [4.37, 6.03, 37.54], [2.16, 6.87, 37.15], [4.46, 7.69, 37.12], [5.51, 8.06, 35.51], [4.27, 6.0, 35.15], [6.57, 6.81, 34.81], [3.06, 7.19, 33.42], [5.36, 8.01, 33.07], [4.08, 5.93, 32.72], [5.15, 6.31, 31.32], [2.87, 7.13, 31.0], [5.17, 7.94, 30.62], [2.69, 5.44, 29.23], [4.98, 6.25, 28.9], [2.74, 7.08, 28.58], [3.77, 7.48, 27.04], [2.51, 5.41, 26.9], [4.83, 6.24, 26.61], [-0.21, 6.03, 37.54], [-2.43, 6.87, 37.15], [-0.12, 7.69, 37.12], [0.93, 8.06, 35.51], [-0.31, 6.0, 35.15], [1.98, 6.81, 34.81], [-1.53, 7.19, 33.42], [0.77, 8.01, 33.07], [-0.51, 5.93, 32.72], [0.57, 6.31, 31.32], [-1.72, 7.13, 30.99], [0.59, 7.94, 30.63], [-1.9, 5.44, 29.22], [0.39, 6.23, 28.92], [-1.86, 7.09, 28.55], [-0.8, 7.46, 26.98], [7.08, 5.46, 26.86], [0.29, 6.24, 26.52], [6.41, 0.27, 37.54], [4.2, 1.11, 37.15], [6.5, 1.93, 37.12], [7.55, 2.3, 35.51], [6.31, 0.24, 35.15], [8.6, 1.05, 34.81], [5.09, 1.43, 33.42], [7.39, 2.24, 33.07], [6.11, 0.17, 32.72], [7.19, 0.55, 31.32], [4.91, 1.38, 30.99], [7.22, 2.18, 30.62], [1.68, 8.34, 29.27], [7.04, 0.52, 28.91], [4.79, 1.34, 28.53], [5.87, 1.67, 26.89], [1.49, 8.25, 27.05], [6.78, 0.35, 26.1], [1.82, 0.27, 37.54], [-0.39, 1.11, 37.15], [1.91, 1.93, 37.12], [2.97, 2.3, 35.51], [1.72, 0.24, 35.15], [4.02, 1.05, 34.81], [0.51, 1.43, 33.42], [2.81, 2.24, 33.07], [1.53, 0.17, 32.72], [2.61, 0.55, 31.32], [0.33, 1.38, 30.99], [2.63, 2.19, 30.62], [-2.91, 8.34, 29.24], [2.45, 0.52, 28.92], [0.16, 1.32, 28.52], [1.27, 1.7, 27.0], [6.12, 8.26, 26.94], [2.34, 0.44, 26.56], [5.39, 3.15, 37.54], [3.18, 3.99, 37.15], [5.48, 4.81, 37.12], [6.53, 5.18, 35.51], [5.29, 3.12, 35.15], [7.58, 3.93, 34.81], [4.07, 4.31, 33.42], [6.37, 5.12, 33.07], [5.1, 3.05, 32.72], [6.17, 3.43, 31.32], [3.88, 4.25, 30.97], [6.19, 5.06, 30.62], [3.72, 2.57, 29.2], [6.04, 3.38, 28.86], [3.75, 4.18, 28.51], [4.81, 4.57, 26.9], [3.63, 2.49, 26.73], [5.94, 3.34, 26.48], [0.8, 3.15, 37.54], [-1.41, 3.99, 37.15], [0.9, 4.81, 37.12], [1.95, 5.18, 35.51], [0.7, 3.12, 35.15], [3.0, 3.93, 34.81], [-0.51, 4.31, 33.42], [1.79, 5.12, 33.07], [0.51, 3.05, 32.72], [1.59, 3.43, 31.32], [-0.7, 4.25, 30.98], [1.61, 5.06, 30.62], [-0.88, 2.57, 29.2], [1.45, 3.38, 28.87], [-0.85, 4.19, 28.48], [0.2, 4.58, 26.85], [8.18, 2.48, 26.77], [1.35, 3.36, 26.52]], "largest_force_eV_per_A": 0.022}, "run_times": ["structure search with the learned potential PET-MAD and D3 (208 atoms): 622 s on 16 vCPUs (AMD EPYC).", "r²SCAN+rVV10 potentials and edges of a bulk crystal in our DFT code (40 atoms): 9 s on 16 vCPUs (AMD EPYC).", "HSE06 band edges of a bulk crystal in our DFT code (40 atoms): 12 s on 60 vCPUs (AMD EPYC).", "r²SCAN+rVV10 relaxation of a slab in our DFT code, 5 runs (100 to 208 atoms): 50 to 531 s each on 16 vCPUs (AMD EPYC, Intel Xeon).", "r²SCAN+rVV10 single point of a slab in our DFT code, 5 runs (100 to 208 atoms): 62 to 377 s each on 16 vCPUs (AMD EPYC, Intel Xeon)."]}